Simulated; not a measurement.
{"material": "P3₁21 Se(10-10) on Pm-3m BaSnO₃(100)", "family": "junctions of semiconductors and insulators", "design": {"substrate": "BaSnO3", "film": "Se", "fit": 1}, "method": "One abrupt interface between two stoichiometric slabs in vacuum, at 0 K, with the film strained to the substrate. Indices are on the axes of each space group's standard setting. Each crystal was relaxed beforehand in r²SCAN+rVV10 in VASP. The learned potential PET-MAD ranked its faces and endings, and with D3 chose the arrangement, and but for magnetic metals and some other magnets set the film's thinning and inner displacements and each slab's far face, which DFT holds as they are. r²SCAN+rVV10 in our DFT code (PAW, 480 eV, dipole correction) relaxed up to 6 Å on each side of the interface, and the same atoms of each slab alone, for up to three pairs of endings. The values are those of the pair with the highest work of separation less the cost of its two cuts, which is the potential's less what the bare slabs gain in DFT. Band edges are those of the unstrained bulk crystals in HSE06, plus any spin–orbit shift from r²SCAN in VASP, lined up by the atoms' potentials in each slab's middle, and followed to the interface along any field there.", "check_against_measurements": {"summary": "The valence offsets were compared with published measurements on 103 pairs, whatever face was measured, and the conduction offsets on 40, many of them derived from measured gaps. They were 0.91 and 0.93 eV off (root mean square). Half of the valence offsets were within 0.38 eV, but 19 missed by over 1 eV, and the worst by 3.9 eV. Sorted afterwards, those with a face that is said to be made neutral by a partly filled plane, or with a warning of a field, did no better than predicting no change, and those with a gap of over 6 eV were about 1.2 eV off. The work and the dipole are unchecked. About a fifth of the library was added after this comparison: most of its magnets, ordered alloys and semimetals, every crystal of over 24 atoms, and those with Pr, Nd or a noble gas.", "properties": {"valence offset": {"bar": "missed, with a mean error in a change of 0.92 eV, against a bar of 0.35 and 1.76 for predicting no change", "least_change_taken_as_resolved": "0.95 eV"}, "conduction offset": {"bar": "missed, with a mean error in a change of 0.70 eV, against a bar of 0.35 and 1.42 for predicting no change", "least_change_taken_as_resolved": "0.95 eV"}}}, "warnings": ["Nothing tests how far the two crystals would react in time, or whether this interface could be grown. Other faces, endings or oxygen contents can give very different values."], "substrate": {"formula": "BaSnO3", "space_group": "Pm-3m", "lattice_lengths_A": [4.123, 4.123, 4.123], "face": "(100)", "cells_in_the_ending": 1, "outer_planes_before_relaxing": "SnO₂, BaO at 2.1 Å", "on_the_relaxed_bare_face": "each element's outermost atom lies at a depth of 0.0 Å for O, 0.0 Å for Sn and 2.0 Å for Ba", "hse06_gap_eV": 2.58, "r2scan_rvv10_gap_without_spin_orbit_coupling_eV": 1.63, "spin_orbit_coupling_included": true, "bare_ionisation_energy_eV": 6.92, "bare_electron_affinity_eV": 4.33}, "film": {"formula": "Se", "space_group": "P3_121", "lattice_lengths_A": [4.312, 4.312, 5.031], "face": "(10-10)", "cells_in_the_ending": 1, "outer_planes_before_relaxing": "Se, Se at 0.9 Å, Se at 1.7 Å", "note": "The lattice lengths are the unstrained crystal's, and the bare levels the strained film's.", "hse06_gap_eV": 1.57, "r2scan_rvv10_gap_without_spin_orbit_coupling_eV": 1.09, "spin_orbit_coupling_included": true, "bare_ionisation_energy_eV": 5.46, "bare_electron_affinity_eV": 3.88}, "fit": "4 cells of Se(10-10) on 5 of BaSnO₃(100), with [1-210] along [010], in 85.0 Å² and 197 atoms; the film is strained by +2.4% and −4.4% in the plane and +0.1% along its normal", "values": {"valence_offset_eV": 1.05, "conduction_offset_eV": 0.04, "work_of_separation_J_per_m2": 0.49, "shortest_distance_across_A": 2.82, "interface_dipole_eV": -0.4, "alignment": "between types I and II, as the two conduction edges are nearly level"}, "standard_errors": {}, "definitions": {"valence_offset_eV": "The film's valence edge less the substrate's.", "conduction_offset_eV": "The film's conduction edge less the substrate's.", "work_of_separation_J_per_m2": "The energy to part the interface into two relaxed slabs, with the film still strained.", "shortest_distance_across_A": "The shortest distance between an atom of the substrate and one of the film.", "interface_dipole_eV": "How far joining raises the film's levels against the substrate's, from where a common vacuum level puts them."}, "search": ["the learned potential PET-MAD, with D3's dispersion, relaxed 32 placings of 2 pairs of endings, and has a work of separation of 0.48 J/m² for this one", "BaSnO₃ ends, before relaxing and in one cell of its face, in SnO₂, BaO at 2.1 Å", "Se ends, before relaxing and in one cell of its face, in Se, Se at 0.9 Å, Se at 1.7 Å", "Se is chiral, and the search may have laid it in either hand"], "other_endings": ["in the same DFT with BaSnO₃ ending in BaO, SnO₂ at 2.1 Å, which ranks 0.02 J/m² behind: valence offset +0.99 eV, conduction offset −0.02 eV, dipole +1.52 eV and work of separation 0.47 J/m², with a bare ionisation energy of 4.93 eV for BaSnO₃ and Se–O nearest across (its joined cell's furthest atom, of Se, moved 0.37 Å)"], "bonding": "shortest distance across 2.82 Å (Se–O, the film's atom first); contacts within 1.17 times their covalent radii and 0.7 Å of both atoms' shortest: Se–Sn 2.4 per nm² at 2.91–2.95 Å", "structure": {"cell_A": [[4.123, 0.0, 0.0], [0.0, 20.616, 0.0], [0.0, 0.0, 56.0]], "symbols": "Ba O Sn O O Ba O Sn O O Ba O Sn O O Ba O Sn O O Ba O Sn O O Ba O Sn O O Ba O Sn O O Ba O Sn O O Ba O Sn O O Ba O Sn O O Ba O Sn O O Ba O Sn O O Ba O Sn O O Ba O Sn O O Ba O Sn O O Ba O Sn O O Ba O Sn O O Ba O Sn O O Ba O Sn O O Ba O Sn O O Ba O Sn O O Ba O Sn O O Ba O Sn O O Ba O Sn O O Ba O Sn O O Se Se Se Se Se Se Se Se Se Se Se Se Se Se Se Se Se Se Se Se Se Se Se Se Se Se Se Se Se Se Se Se Se Se Se Se Se Se Se Se Se Se Se Se Se Se Se Se Se Se Se Se Se Se Se Se Se Se Se Se Se Se Se Se Se Se Se Se Se Se Se Se", "substrate_atoms": 125, "positions_from_the_learned_potential_A": [[0.0, 20.62, 7.29], [2.06, 2.06, 7.17], [2.06, 2.06, 9.21], [0.0, 2.06, 9.23], [2.06, 20.61, 9.23], [4.12, 20.61, 11.31], [2.06, 2.06, 11.28], [2.06, 2.06, 13.34], [0.0, 2.06, 13.34], [2.06, 0.0, 13.34], [0.0, 0.0, 15.4], [2.06, 2.06, 15.4], [2.06, 2.06, 17.46], [0.0, 2.06, 17.46], [2.06, 0.0, 17.46], [0.0, 0.0, 19.53], [2.06, 2.06, 19.53], [2.07, 2.06, 21.58], [0.01, 2.07, 21.59], [2.07, 0.0, 21.57], [0.02, 20.62, 23.67], [2.09, 2.06, 23.65], [2.09, 2.03, 25.68], [0.04, 2.05, 25.66], [2.11, 20.6, 25.7], [0.0, 4.12, 7.29], [2.06, 6.18, 7.17], [2.06, 6.18, 9.21], [0.0, 6.18, 9.23], [2.06, 4.12, 9.23], [4.12, 4.12, 11.31], [2.06, 6.19, 11.28], [2.06, 6.18, 13.34], [0.0, 6.18, 13.34], [2.06, 4.12, 13.34], [0.0, 4.12, 15.4], [2.06, 6.18, 15.4], [2.06, 6.18, 17.46], [0.0, 6.18, 17.46], [2.06, 4.12, 17.46], [0.0, 4.12, 19.53], [2.06, 6.18, 19.53], [2.06, 6.18, 21.58], [0.0, 6.19, 21.59], [2.07, 4.12, 21.58], [0.01, 4.11, 23.69], [2.07, 6.17, 23.65], [2.07, 6.17, 25.67], [0.01, 6.19, 25.74], [2.11, 4.12, 25.69], [0.0, 8.25, 7.29], [2.06, 10.31, 7.17], [2.06, 10.31, 9.21], [0.0, 10.31, 9.23], [2.06, 8.24, 9.23], [4.12, 8.24, 11.31], [2.06, 10.31, 11.28], [2.06, 10.31, 13.34], [0.0, 10.31, 13.34], [2.06, 8.25, 13.34], [0.0, 8.25, 15.4], [2.06, 10.31, 15.4], [2.06, 10.31, 17.46], [0.0, 10.31, 17.46], [2.06, 8.25, 17.46], [0.0, 8.25, 19.53], [2.06, 10.31, 19.53], [2.05, 10.31, 21.59], [4.12, 10.31, 21.6], [2.06, 8.25, 21.59], [4.11, 8.26, 23.68], [2.04, 10.33, 23.66], [2.03, 10.32, 25.7], [4.09, 10.31, 25.76], [2.06, 8.25, 25.61], [0.0, 12.37, 7.29], [2.06, 14.43, 7.17], [2.06, 14.43, 9.21], [0.0, 14.43, 9.23], [2.06, 12.37, 9.23], [4.12, 12.37, 11.31], [2.06, 14.43, 11.28], [2.06, 14.43, 13.34], [0.0, 14.43, 13.34], [2.06, 12.37, 13.34], [0.0, 12.37, 15.4], [2.06, 14.43, 15.4], [2.06, 14.43, 17.46], [0.0, 14.43, 17.46], [2.06, 12.37, 17.46], [0.0, 12.37, 19.53], [2.06, 14.43, 19.53], [2.05, 14.43, 21.58], [4.12, 14.43, 21.59], [2.05, 12.37, 21.58], [4.09, 12.37, 23.7], [2.04, 14.42, 23.66], [2.02, 14.47, 25.69], [4.09, 14.4, 25.79], [1.99, 12.38, 25.66], [0.0, 16.49, 7.29], [2.06, 18.55, 7.17], [2.06, 18.55, 9.21], [0.0, 18.55, 9.23], [2.06, 16.49, 9.23], [4.12, 16.49, 11.31], [2.06, 18.56, 11.28], [2.06, 18.55, 13.34], [0.0, 18.55, 13.34], [2.06, 16.49, 13.34], [0.0, 16.49, 15.4], [2.06, 18.55, 15.4], [2.06, 18.55, 17.46], [0.0, 18.55, 17.46], [2.06, 16.49, 17.46], [0.0, 16.49, 19.53], [2.06, 18.55, 19.53], [2.07, 18.56, 21.57], [0.01, 18.55, 21.57], [2.06, 16.49, 21.58], [4.12, 16.5, 23.66], [2.09, 18.58, 23.61], [2.08, 18.55, 25.63], [0.03, 18.55, 25.58], [2.06, 16.5, 25.61], [1.16, 6.45, 48.83], [3.9, 4.7, 48.06], [1.19, 2.99, 47.14], [3.27, 6.32, 44.95], [1.86, 4.58, 44.12], [3.31, 2.86, 43.27], [1.24, 6.31, 41.22], [3.92, 4.58, 40.38], [1.25, 2.86, 39.53], [3.3, 6.31, 37.48], [1.86, 4.58, 36.64], [3.31, 2.86, 35.79], [1.24, 6.31, 33.74], [3.92, 4.58, 32.93], [1.22, 2.86, 32.07], [3.23, 6.23, 29.98], [1.76, 4.54, 29.16], [3.16, 2.8, 28.29], [1.16, 1.3, 48.83], [3.9, 20.16, 48.06], [1.19, 18.45, 47.14], [3.27, 1.16, 44.95], [1.86, 20.04, 44.12], [3.31, 18.32, 43.27], [1.24, 1.15, 41.22], [3.92, 20.04, 40.38], [1.25, 18.32, 39.53], [3.3, 1.15, 37.48], [1.86, 20.04, 36.64], [3.31, 18.32, 35.79], [1.24, 1.15, 33.74], [3.95, 20.02, 32.89], [1.24, 18.29, 32.04], [3.22, 1.12, 30.04], [1.79, 20.03, 29.26], [3.26, 18.38, 28.3], [1.16, 16.76, 48.83], [3.9, 15.01, 48.06], [1.19, 13.29, 47.14], [3.27, 16.63, 44.95], [1.86, 14.89, 44.12], [3.31, 13.17, 43.27], [1.24, 16.61, 41.22], [3.92, 14.89, 40.38], [1.25, 13.17, 39.53], [3.3, 16.61, 37.48], [1.86, 14.89, 36.64], [3.31, 13.17, 35.79], [1.24, 16.61, 33.74], [3.95, 14.88, 32.86], [1.22, 13.13, 32.03], [3.4, 16.47, 29.75], [2.21, 14.61, 28.77], [3.75, 12.86, 28.14], [1.16, 11.6, 48.83], [3.9, 9.85, 48.06], [1.19, 8.14, 47.14], [3.27, 11.47, 44.95], [1.86, 9.73, 44.12], [3.31, 8.01, 43.27], [1.24, 11.46, 41.22], [3.92, 9.73, 40.38], [1.25, 8.01, 39.53], [3.3, 11.46, 37.48], [1.86, 9.73, 36.64], [3.31, 8.01, 35.79], [1.24, 11.46, 33.74], [3.92, 9.74, 32.93], [1.2, 8.01, 32.07], [3.39, 11.24, 29.81], [2.0, 9.58, 28.75], [3.34, 7.68, 28.11]], "relaxed_positions_A": [[0.0, 20.62, 7.29], [2.06, 2.06, 7.17], [2.06, 2.06, 9.21], [0.0, 2.06, 9.23], [2.06, 20.61, 9.23], [4.12, 20.61, 11.31], [2.06, 2.06, 11.28], [2.06, 2.06, 13.34], [0.0, 2.06, 13.34], [2.06, 0.0, 13.34], [0.0, 0.0, 15.4], [2.06, 2.06, 15.4], [2.06, 2.06, 17.46], [0.0, 2.06, 17.46], [2.06, 0.0, 17.46], [0.0, 0.0, 19.53], [2.06, 2.06, 19.53], [2.07, 2.06, 21.58], [0.01, 2.07, 21.59], [2.07, 0.0, 21.57], [0.02, 20.61, 23.67], [2.09, 2.06, 23.64], [2.08, 2.04, 25.67], [0.04, 2.05, 25.66], [2.1, 20.6, 25.69], [0.0, 4.12, 7.29], [2.06, 6.18, 7.17], [2.06, 6.18, 9.21], [0.0, 6.18, 9.23], [2.06, 4.12, 9.23], [4.12, 4.12, 11.31], [2.06, 6.19, 11.28], [2.06, 6.18, 13.34], [0.0, 6.18, 13.34], [2.06, 4.12, 13.34], [0.0, 4.12, 15.4], [2.06, 6.18, 15.4], [2.06, 6.18, 17.46], [0.0, 6.18, 17.46], [2.06, 4.12, 17.46], [0.0, 4.12, 19.53], [2.06, 6.18, 19.53], [2.06, 6.18, 21.58], [0.0, 6.19, 21.59], [2.07, 4.12, 21.58], [0.01, 4.11, 23.68], [2.07, 6.16, 23.64], [2.06, 6.17, 25.65], [0.01, 6.18, 25.74], [2.1, 4.12, 25.68], [0.0, 8.25, 7.29], [2.06, 10.31, 7.17], [2.06, 10.31, 9.21], [0.0, 10.31, 9.23], [2.06, 8.24, 9.23], [4.12, 8.24, 11.31], [2.06, 10.31, 11.28], [2.06, 10.31, 13.34], [0.0, 10.31, 13.34], [2.06, 8.25, 13.34], [0.0, 8.25, 15.4], [2.06, 10.31, 15.4], [2.06, 10.31, 17.46], [0.0, 10.31, 17.46], [2.06, 8.25, 17.46], [0.0, 8.25, 19.53], [2.06, 10.31, 19.53], [2.05, 10.31, 21.59], [4.11, 10.31, 21.6], [2.06, 8.25, 21.59], [4.11, 8.26, 23.67], [2.04, 10.32, 23.66], [2.02, 10.31, 25.7], [4.09, 10.3, 25.77], [2.05, 8.24, 25.59], [0.0, 12.37, 7.29], [2.06, 14.43, 7.17], [2.06, 14.43, 9.21], [0.0, 14.43, 9.23], [2.06, 12.37, 9.23], [4.12, 12.37, 11.31], [2.06, 14.43, 11.28], [2.06, 14.43, 13.34], [0.0, 14.43, 13.34], [2.06, 12.37, 13.34], [0.0, 12.37, 15.4], [2.06, 14.43, 15.4], [2.06, 14.43, 17.46], [0.0, 14.43, 17.46], [2.06, 12.37, 17.46], [0.0, 12.37, 19.53], [2.06, 14.43, 19.53], [2.05, 14.43, 21.58], [4.12, 14.43, 21.6], [2.05, 12.37, 21.58], [4.09, 12.37, 23.7], [2.04, 14.43, 23.66], [2.02, 14.46, 25.69], [4.09, 14.4, 25.79], [1.98, 12.38, 25.65], [0.0, 16.49, 7.29], [2.06, 18.55, 7.17], [2.06, 18.55, 9.21], [0.0, 18.55, 9.23], [2.06, 16.49, 9.23], [4.12, 16.49, 11.31], [2.06, 18.56, 11.28], [2.06, 18.55, 13.34], [0.0, 18.55, 13.34], [2.06, 16.49, 13.34], [0.0, 16.49, 15.4], [2.06, 18.55, 15.4], [2.06, 18.55, 17.46], [0.0, 18.55, 17.46], [2.06, 16.49, 17.46], [0.0, 16.49, 19.53], [2.06, 18.55, 19.53], [2.07, 18.56, 21.57], [0.01, 18.55, 21.57], [2.06, 16.49, 21.58], [4.12, 16.49, 23.66], [2.08, 18.57, 23.61], [2.07, 18.55, 25.63], [0.03, 18.55, 25.6], [2.05, 16.5, 25.61], [1.17, 6.44, 48.78], [3.91, 4.69, 48.0], [1.2, 2.98, 47.09], [3.28, 6.31, 44.89], [1.87, 4.57, 44.06], [3.32, 2.85, 43.21], [1.25, 6.29, 41.16], [3.93, 4.57, 40.32], [1.26, 2.85, 39.47], [3.31, 6.29, 37.42], [1.87, 4.57, 36.59], [3.32, 2.85, 35.74], [1.25, 6.29, 33.69], [3.91, 4.57, 32.9], [1.24, 2.86, 32.02], [3.26, 6.23, 30.03], [1.76, 4.57, 29.18], [3.17, 2.82, 28.3], [1.17, 1.29, 48.78], [3.91, 20.15, 48.0], [1.2, 18.44, 47.09], [3.28, 1.15, 44.89], [1.87, 20.03, 44.06], [3.32, 18.31, 43.21], [1.25, 1.14, 41.16], [3.93, 20.03, 40.32], [1.26, 18.31, 39.47], [3.31, 1.14, 37.42], [1.87, 20.03, 36.59], [3.32, 18.31, 35.74], [1.25, 1.14, 33.69], [3.94, 20.02, 32.84], [1.26, 18.28, 31.99], [3.24, 1.14, 30.06], [1.79, 20.06, 29.27], [3.27, 18.41, 28.28], [1.17, 16.75, 48.78], [3.91, 15.0, 48.0], [1.2, 13.28, 47.09], [3.28, 16.62, 44.89], [1.87, 14.87, 44.06], [3.32, 13.15, 43.21], [1.25, 16.6, 41.16], [3.93, 14.87, 40.32], [1.26, 13.15, 39.47], [3.31, 16.6, 37.42], [1.87, 14.87, 36.59], [3.32, 13.15, 35.74], [1.25, 16.6, 33.69], [3.94, 14.86, 32.83], [1.24, 13.13, 31.98], [3.41, 16.48, 29.7], [2.16, 14.59, 28.76], [3.72, 12.85, 28.15], [1.17, 11.59, 48.78], [3.91, 9.84, 48.0], [1.2, 8.13, 47.09], [3.28, 11.46, 44.89], [1.87, 9.72, 44.06], [3.32, 8.0, 43.21], [1.25, 11.45, 41.16], [3.93, 9.72, 40.32], [1.26, 8.0, 39.47], [3.31, 11.45, 37.42], [1.87, 9.72, 36.59], [3.32, 8.0, 35.74], [1.25, 11.45, 33.69], [3.91, 9.72, 32.91], [1.21, 8.0, 32.01], [3.43, 11.27, 29.87], [2.0, 9.58, 28.84], [3.37, 7.73, 28.17]], "largest_force_eV_per_A": 0.057}, "run_times": ["structure search with the learned potential PET-MAD and D3 (197 atoms): 342 s on 16 vCPUs (Intel Xeon).", "r²SCAN+rVV10 potentials and edges of a bulk crystal in our DFT code, 2 runs (3 to 5 atoms): 8 to 14 s each on 16 vCPUs (AMD EPYC, Intel Xeon).", "HSE06 band edges of a bulk crystal in our DFT code, 2 runs (3 to 5 atoms): 6 to 12 s each on 16 vCPUs (AMD EPYC).", "r²SCAN+rVV10 relaxation of a slab in our DFT code, 5 runs (72 to 197 atoms): 90 to 2,486 s each on 16 vCPUs (AMD EPYC).", "r²SCAN+rVV10 single point of a slab in our DFT code, 5 runs (72 to 197 atoms): 81 to 658 s each on 16 vCPUs (AMD EPYC)."]}